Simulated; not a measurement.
{"formula": "SrGa4Te7", "space_group": "Pmn2_1", "property": "band gap", "method": {"name": "HSE06, without phonons or spin–orbit coupling, but for the values that name the coupling", "program": "dft", "known_error": "In our tests on 150 semiconductors to which it gave 1 to 4 eV, HSE06 missed the measured gap by 0.3 eV on average, and was up to about 1 eV too narrow in ionic ones."}, "notes": ["HSE06's band edges were sought on its k-mesh, at points where the ground state's bands lie at or near their edges, and where its own levels pointed to a narrower gap. So a place that symmetry doesn't fix is usually taken from those bands, and is only rough.", "The change that spin–orbit coupling makes to the gap is from HSE06 made self-consistent with it.", "HSE06's band edges weren't searched for again with the coupling, so its gap with that may really be narrower.", "In our tests on 16 gaps under 4 eV, HSE06 with the coupling was 0.2 eV narrower than measured on average, and it can be 1 eV narrower in an ionic crystal.", "Coordinates of k are in the reciprocal axes of the conventional cell."], "caution": "The crystal's structure or ground state is in some doubt; see the notes after the results.", "structure": {"cell": {"a": 16.67, "b": 7.031, "c": 6.813}, "sites": [["Sr", "2a", 0, 0.1027, 0], ["Ga", "4b", 0.1224, 0.6558, 0.2625], ["Ga", "4b", 0.2502, 0.8311, 0.7729], ["Te", "2a", 0, 0.8406, 0.4113], ["Te", "4b", 0.1118, 0.6997, 0.883], ["Te", "4b", 0.1126, 0.3046, 0.3808], ["Te", "4b", 0.2398, 0.1925, 0.882]], "relaxed_in": "r²SCAN+rVV10", "starting_structure": "a guess, made by putting other elements into a known structure and scaling its cell"}, "values": {"band_gap_eV": 1.85, "gap_type": "indirect, but nearly direct", "valence_top_at": "near k = (0.33, 0, 0)", "conduction_bottom_at": "near k = (0, 0.08, 0)", "least_direct_gap_eV": 1.87, "least_direct_gap_at": "Γ", "band_gap_with_spin_orbit_eV": 1.64, "least_direct_gap_with_spin_orbit_eV": 1.65}, "ground_state": {"method": "r²SCAN+rVV10", "program": "dft", "energy_above_hull_meV_per_atom": 52, "band_gap_eV": 1.45, "band_gap_with_spin_orbit_eV": 1.27, "magnetic_order": "none"}, "notes_on_the_results": {"notes": ["At their nearest, the two edges' k-points lie 0.14 Å⁻¹ apart.", "The remaining notes are on the crystal's structure and ground state.", "The ground state's band edges weren't searched for again with spin–orbit coupling, so its gap with that may be too wide."]}, "run_times": {"this_property": ["HSE06 single point with band energies, 2 runs (24 atoms): 21 s (9 k-points, bands at 2 k-points) and 41 s (12 k-points, bands at 9 k-points) on 32 vCPUs (AMD EPYC).", "HSE06+SOC single point with band energies (24 atoms, 9 k-points, bands at 2 k-points): 3.6 min on 32 vCPUs (AMD EPYC).", "Together these used 2.5 vCPU-hours."]}}